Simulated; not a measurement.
{"formula": "Mg2GeTe4", "space_group": "Pnma", "property": "Bader charges", "method": {"name": "r²SCAN+rVV10, with Bader's analysis of the density", "program": "our DFT code", "known_error": "In our tests on over 100 crystals, our DFT code's and VASP's mean charges of an element differed by 0.01 e in the median, and by about 0.3 e at most, in perchlorates, where our DFT code's match a calculation with all the electrons."}, "notes": ["A Bader charge is not an oxidation state: in a salt it's usually smaller, and in an alloy it also counts how the atoms share the space.", "Our own script averages the atoms' charges, and gives any maximum of the density on a bond between two like atoms of a non-metal or metalloid to those atoms.", "The values leave out spin–orbit coupling.", "The remaining notes are on the crystal's structure and ground state.", "Without spin–orbit coupling, a narrow gap in r²SCAN+rVV10 of a compound of Sb, Te, Hg or Tl can be too wide as well as too narrow.", "With spin–orbit coupling a gap in r²SCAN+rVV10 is usually too narrow, so it needn't be nearer the real one than the gap without."], "caution": "The crystal's structure or ground state is in some doubt; see the notes after the results.", "values": {"mean_charges_e": {"Mg": 1.63, "Ge": 0.48, "Te": -0.94}, "mean_basin_volumes_Å3": {"Mg": 6.8, "Ge": 20.3, "Te": 44.5}}, "structure": {"cell": {"a": 14.565, "b": 8.472, "c": 6.865}, "sites": [["Mg", "4a", 0, 0, 0], ["Mg", "4c", 0.232, 0.25, 0.498], ["Ge", "4c", 0.413, 0.25, 0.9084], ["Te", "4c", 0.0746, 0.25, 0.7521], ["Te", "4c", 0.4077, 0.25, 0.282], ["Te", "8d", 0.1695, 0.512, 0.2431]], "relaxed_in": "r²SCAN+rVV10", "starting_structure": "a guess, made by putting other elements into another crystal's structure, and relaxing or resizing it with learned potentials"}, "ground_state": {"method": "r²SCAN+rVV10", "program": "our DFT code", "energy_above_hull_meV_per_atom": 26, "magnetic_order": "none"}, "notes_on_the_results": {"notes": ["The remaining notes are on the crystal's structure and ground state.", "The ground state's band edges weren't searched for again with spin–orbit coupling, so its gap with that may be too wide."]}, "run_times": {"this_property": ["Our DFT code, r²SCAN+rVV10 single point with Bader charges (28 atoms, 48 k-points): 34 s on 16 vCPUs (AMD EPYC)."]}}